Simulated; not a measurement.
{"formula": "InZr2(PO4)3", "space_group": "R-3c", "property": "effective masses", "method": {"name": "r²SCAN without spin–orbit coupling or phonons, as the bare bands' conductivity masses, averaged over each edge's carriers at 300 K", "program": "The DFT code and BoltzTraP2 26.3.1"}, "notes": ["A carrier's mass is the harmonic mean over directions.", "The distance to the next band is the least at one k-point, among the states within 0.1 eV of the edge.", "Coordinates of k are in the reciprocal axes of the conventional cell.", "The remaining notes are on the crystal's structure and ground state.", "The gap in r²SCAN is typically 20 to 30% too narrow, by our tests."], "caution": "Some of these results are doubtful; see the notes after them.", "values": {"electron_mass_mₑ": 3.9, "electron_masses_by_direction_mₑ": {"in the ab plane": 4.4, "along c": 3.2}, "electron_density_of_states_mass_mₑ": 11, "effective_density_of_conduction_states_at_300_K_per_cm3": 9.3e+20, "conduction_bottom_at": "near k = (0.24, 0, 0.59)", "distance_to_the_next_conduction_band_eV": 0.0, "hole_mass_mₑ": 12, "hole_masses_by_direction_mₑ": {"in the ab plane": 20, "along c": 6.3}, "hole_density_of_states_mass_mₑ": 13, "effective_density_of_valence_states_at_300_K_per_cm3": 1.2e+21, "valence_top_at": "zone-boundary point k = (0, 0.5, 1)", "distance_to_the_next_valence_band_eV": 0.0}, "structure": {"cell": {"a": 8.738, "c": 24.357}, "sites": [["In", "6b", 0, 0, 0], ["Zr", "12c", 0, 0, 0.1506], ["P", "18e", 0.2858, 0, 0.25], ["O", "36f", 0.0261, 0.2005, 0.9019], ["O", "36f", 0.0491, 0.2122, 0.2002]], "relaxed_in": "r²SCAN", "starting_structure": "a guess, made by putting other elements into another crystal's structure, and relaxing or resizing it with learned potentials"}, "ground_state": {"method": "r²SCAN", "program": "dft", "energy_above_hull_meV_per_atom": 0, "magnetic_order": "none"}, "notes_on_the_results": {"notes": ["The conduction band comes within 0.02 eV of its bottom at the zone-boundary point k = (0, 0.5, 1) too."], "on_the_method": {"known_error": "We have no test on bands as narrow as its electrons' and holes', whose masses depend strongly on the functional, and whose real carriers often hop as small polarons."}}, "run_times": {"this_property": ["r²SCAN single point with band energies, 6 runs (36 atoms, 25 k-points): from 12 s (bands at 13 k-points) to 79 s (bands at 320 k-points) on 16 vCPUs (AMD EPYC), summing to 4.3 min.", "r²SCAN single point with band energies (36 atoms, 25 k-points, bands at 1 k-point): 15 s on 4 vCPUs (AMD EPYC).", "BoltzTraP2, band interpolation and Boltzmann transport (36 atoms, 12 bands, 365 irreducible k-points): 6 s on 4 vCPUs (AMD EPYC).", "Together these used 70 vCPU-minutes."]}}